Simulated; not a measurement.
{"series": "Rh clusters on bare θ-TaN(0001), ending in Ta", "what_changes": "the number of atoms", "about": "These values are gathered from the members' own records, and the series may have further members that aren't given here. A pair of members is compared in the methods that have both. The methods disagree on it if two put it in opposite orders, each by more than any stated margin, and it's otherwise too close to tell if one is within that margin. Signs are counted likewise. A percentage is null where the mean size is within the margin. Agreement between methods doesn't show that they're right.", "quantities": [{"quantity": "binding of the last atom, against a lone adatom, in eV", "methods_and_checks": ["Slab DFT in our DFT code, on the lowest flat and heaped clusters that a search with learned potentials and DFT found. Each semilocal method relaxed those, and any hybrid's or VASP's values are single points. A positive binding is a gain. One that breaks or much stretches a bond of the slab counts as reacted, and is used only where no other was found, or where most clusters react. A cluster is heaped if an atom sits on top of others, or stands over 1.2 Å above one and clearly further from the slab, so an upright one counts. Any other is called flat, and can be tilted, puckered or even three-dimensional. Either may be a saddle. This method missed our own marks against measurements. In r²SCAN+rVV10, dimers' binding on metals had a median error of 47% (0.09 eV; always guessing the measured median gives 34%), too strong in 6 of 14, with the right sign in 10 of 11 changes over 0.1 eV. Lone atoms' binding, nearly all on metals, had a median error of 26% (0.53 eV; always guessing the measured median gives 15%), too strong in 21 of 26, with the right sign in 48 of 62 changes over 0.1 eV. Whether the flat cluster of six is the lower gave the observed wetting in 50 of 59 pairs, and wrongly said 'wets' in 9 and 'does not wet' in 0, while guessing that metals alone are wetted gets 50. No nitride, silica or passivated face was among these. The search can miss a form's lowest cluster, and the slab, its mesh or a sheet's cell can be too small. A search of twice the effort from another seed, on 25 random pairs whose surface mostly stays intact, ended over 0.1 eV lower for 8 of 129 structures and as much higher for 1 (by at most 1.2 eV, or 11% of that one's binding against free atoms). It found 6 forms that the first hadn't, and missed 3. With a denser mesh (and a metal one layer thicker) or a wider sheet, the binding per atom of 12 clusters of four against free atoms moved by at most 0.09 eV (2%). Heaped less flat moved by at most 0.11 eV (10% of its mean size), but for one case whose new search missed the lowest heap, by 2.0 eV."], "members": [{"member": "2 atoms", "note": "Its own record lists doubts.", "PBEsol": -0.11, "RPBE": -0.23}, {"member": "3 atoms", "note": "Its own record lists doubts.", "PBEsol": 0.04, "RPBE": -0.11}, {"member": "4 atoms", "note": "Its own record lists doubts.", "RPBE": -0.19}, {"member": "5 atoms", "note": "Its own record lists doubts.", "PBEsol": 0.01, "r²SCAN+rVV10": 0.0}, {"member": "6 atoms", "note": "Its own record lists doubts.", "PBEsol": 0.03, "RPBE": -0.45}]}, {"quantity": "energy per atom over the bulk metal, in eV", "methods_and_checks": ["Slab DFT in our DFT code, on the lowest flat and heaped clusters that a search with learned potentials and DFT found. Each semilocal method relaxed those, and any hybrid's or VASP's values are single points. A positive binding is a gain. One that breaks or much stretches a bond of the slab counts as reacted, and is used only where no other was found, or where most clusters react. A cluster is heaped if an atom sits on top of others, or stands over 1.2 Å above one and clearly further from the slab, so an upright one counts. Any other is called flat, and can be tilted, puckered or even three-dimensional. Either may be a saddle. This method missed our own marks against measurements. In r²SCAN+rVV10, dimers' binding on metals had a median error of 47% (0.09 eV; always guessing the measured median gives 34%), too strong in 6 of 14, with the right sign in 10 of 11 changes over 0.1 eV. Lone atoms' binding, nearly all on metals, had a median error of 26% (0.53 eV; always guessing the measured median gives 15%), too strong in 21 of 26, with the right sign in 48 of 62 changes over 0.1 eV. Whether the flat cluster of six is the lower gave the observed wetting in 50 of 59 pairs, and wrongly said 'wets' in 9 and 'does not wet' in 0, while guessing that metals alone are wetted gets 50. No nitride, silica or passivated face was among these. The search can miss a form's lowest cluster, and the slab, its mesh or a sheet's cell can be too small. A search of twice the effort from another seed, on 25 random pairs whose surface mostly stays intact, ended over 0.1 eV lower for 8 of 129 structures and as much higher for 1 (by at most 1.2 eV, or 11% of that one's binding against free atoms). It found 6 forms that the first hadn't, and missed 3. With a denser mesh (and a metal one layer thicker) or a wider sheet, the binding per atom of 12 clusters of four against free atoms moved by at most 0.09 eV (2%). Heaped less flat moved by at most 0.11 eV (10% of its mean size), but for one case whose new search missed the lowest heap, by 2.0 eV."], "members": [{"member": "2 atoms", "note": "Its own record lists doubts.", "PBEsol": -0.81, "r²SCAN+rVV10": -0.9, "RPBE": -1.11}, {"member": "3 atoms", "note": "Its own record lists doubts.", "PBEsol": -0.84, "r²SCAN+rVV10": -0.92, "RPBE": -1.11}, {"member": "4 atoms", "note": "Its own record lists doubts.", "PBEsol": -0.83, "r²SCAN+rVV10": -0.92, "RPBE": -1.09}, {"member": "5 atoms", "note": "Its own record lists doubts.", "PBEsol": -0.83, "r²SCAN+rVV10": -0.93, "RPBE": -1.09}, {"member": "6 atoms", "note": "Its own record lists doubts.", "PBEsol": -0.84, "r²SCAN+rVV10": -0.91, "RPBE": -1.03}], "agreement": {"margin": 0.04, "all methods": {"on_each_member's_sign": {"agree": 5, "disagree": 0}, "on_each_pair's_order": {"agree": 0, "disagree": 0, "too_close_to_tell": 10}}, "r²SCAN+rVV10 against PBEsol": {"on_each_member's_sign": {"agree": 5, "disagree": 0}, "on_each_pair's_order": {"agree": 0, "disagree": 0, "too_close_to_tell": 10}, "mean_difference": -0.086, "mean_absolute_difference_as_percent_of_the_mean_size": 10.4, "mean_absolute_difference_in_changes_between_members_as_percent_of_their_mean_size": null}, "RPBE against PBEsol": {"on_each_member's_sign": {"agree": 5, "disagree": 0}, "on_each_pair's_order": {"agree": 0, "disagree": 0, "too_close_to_tell": 10}, "mean_difference": -0.256, "mean_absolute_difference_as_percent_of_the_mean_size": 30.8, "mean_absolute_difference_in_changes_between_members_as_percent_of_their_mean_size": null}}}, {"quantity": "heaped less flat, for the whole cluster (positive if flat is lower), in eV", "methods_and_checks": ["Slab DFT in our DFT code, on the lowest flat and heaped clusters that a search with learned potentials and DFT found. Each semilocal method relaxed those, and any hybrid's or VASP's values are single points. A positive binding is a gain. One that breaks or much stretches a bond of the slab counts as reacted, and is used only where no other was found, or where most clusters react. A cluster is heaped if an atom sits on top of others, or stands over 1.2 Å above one and clearly further from the slab, so an upright one counts. Any other is called flat, and can be tilted, puckered or even three-dimensional. Either may be a saddle. This method missed our own marks against measurements. In r²SCAN+rVV10, dimers' binding on metals had a median error of 47% (0.09 eV; always guessing the measured median gives 34%), too strong in 6 of 14, with the right sign in 10 of 11 changes over 0.1 eV. Lone atoms' binding, nearly all on metals, had a median error of 26% (0.53 eV; always guessing the measured median gives 15%), too strong in 21 of 26, with the right sign in 48 of 62 changes over 0.1 eV. Whether the flat cluster of six is the lower gave the observed wetting in 50 of 59 pairs, and wrongly said 'wets' in 9 and 'does not wet' in 0, while guessing that metals alone are wetted gets 50. No nitride, silica or passivated face was among these. The search can miss a form's lowest cluster, and the slab, its mesh or a sheet's cell can be too small. A search of twice the effort from another seed, on 25 random pairs whose surface mostly stays intact, ended over 0.1 eV lower for 8 of 129 structures and as much higher for 1 (by at most 1.2 eV, or 11% of that one's binding against free atoms). It found 6 forms that the first hadn't, and missed 3. With a denser mesh (and a metal one layer thicker) or a wider sheet, the binding per atom of 12 clusters of four against free atoms moved by at most 0.09 eV (2%). Heaped less flat moved by at most 0.11 eV (10% of its mean size), but for one case whose new search missed the lowest heap, by 2.0 eV."], "members": [{"member": "4 atoms", "note": "Its own record lists doubts.", "PBEsol": 3.73, "r²SCAN+rVV10": 3.92, "RPBE": 3.58}, {"member": "5 atoms", "note": "Its own record lists doubts.", "PBEsol": 3.84, "r²SCAN+rVV10": 4.02, "RPBE": 3.7}, {"member": "6 atoms", "note": "Its own record lists doubts.", "PBEsol": 3.99, "r²SCAN+rVV10": 4.07, "RPBE": 3.66}], "agreement": {"margin": 0.05, "all methods": {"on_each_member's_sign": {"agree": 3, "disagree": 0}, "on_each_pair's_order": {"agree": 2, "disagree": 0, "too_close_to_tell": 1}}, "r²SCAN+rVV10 against PBEsol": {"on_each_member's_sign": {"agree": 3, "disagree": 0}, "on_each_pair's_order": {"agree": 2, "disagree": 0, "too_close_to_tell": 1}, "mean_difference": 0.15, "mean_absolute_difference_as_percent_of_the_mean_size": 3.9, "mean_absolute_difference_in_changes_between_members_as_percent_of_their_mean_size": 42.3}, "RPBE against PBEsol": {"on_each_member's_sign": {"agree": 3, "disagree": 0}, "on_each_pair's_order": {"agree": 2, "disagree": 0, "too_close_to_tell": 1}, "mean_difference": -0.207, "mean_absolute_difference_as_percent_of_the_mean_size": 5.4, "mean_absolute_difference_in_changes_between_members_as_percent_of_their_mean_size": 73.1}}}]}